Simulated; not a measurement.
{"material": "I4/mmm SrGa₄(103) on Pmc2₁ AlInN₂(110) [wurtzite (10-10)]", "family": "metals on semiconductors and insulators", "design": {"substrate": "AlInN2", "film": "SrGa4", "fit": 1}, "method": "One abrupt interface between two stoichiometric slabs in vacuum, at 0 K, with the film strained to the substrate. Indices are on the axes of each space group's standard setting. Each crystal was relaxed beforehand in r²SCAN+rVV10 in VASP. The learned potential PET-MAD ranked its faces and endings, and with D3 chose the arrangement, and but for magnetic metals and some other magnets set the film's thinning and inner displacements and each slab's far face, which DFT holds as they are. r²SCAN+rVV10 in our DFT code (PAW, 480 eV, dipole correction) relaxed up to 6 Å on each side of the interface, and the same atoms of each slab alone, for up to three pairs of endings. The values are those of the pair with the highest work of separation less the cost of its two cuts, which is the potential's less what the bare slabs gain in DFT. Band edges are those of the unstrained bulk crystals in HSE06, plus any spin–orbit shift from r²SCAN in VASP, lined up by the atoms' potentials in each slab's middle, and followed to the interface along any field there.", "check_against_measurements": {"summary": "The barriers were compared with published measurements on 249 pairs, whatever face was measured and with a pair's two barriers related by its measured gap, and were 0.45 eV off for electrons and 0.53 for holes (root mean square), with the largest misses on wide gaps. Their differences between two substrates under one metal beat predicting none, though for electrons only narrowly without the gaps of over 5 eV, but those between two metals on one substrate didn't: they were 0.44 eV off against 0.38, though 70% of those measured at 0.2 eV or more had the right sign. The works were compared with those of 62 pairs, mostly from liquid drops on ceramics or glass and then raised by 28% (the median by which the solid metals' calculated surface energies exceed their liquids' measured surface tensions), and were 0.76 J/m² too high on average, most of all on nitrides, SiC and diamond, and their differences were worse than predicting none (1.04 against 0.54 J/m²). The dipole is unchecked. Where two metals' barriers were calculated to differ by 0.65 eV or more, the measured difference was typically a third of that, so a ranking of metals is the calculation's, and may not hold in real contacts. The 25 electron barriers that were calculated at 0.6 eV or less, with 1.5 eV or more for holes, were 0.5 eV too low on average. About a fifth of the library was added after this comparison: most of its magnets, ordered alloys and semimetals, every crystal of over 24 atoms, and those with Pr, Nd or a noble gas. Eleven electron barriers with those metals, seven of them Cr's, were then 0.77 eV off, or 0.43 without Cr on BN, which was 2.2 eV too low. Three more were stopped unfinished.", "properties": {"electron barrier": {"bar": "missed, with an error in a change of substrate of 0.63 eV, against a bar of 0.40 and 1.31 for predicting no change", "least_change_taken_as_resolved": "0.65 eV"}, "hole barrier": {"bar": "missed, with an error in a change of substrate of 0.80 eV, against a bar of 0.40 and 1.71 for predicting no change", "least_change_taken_as_resolved": "0.8 eV"}}, "failed": {"a barrier's change between two metals on one substrate": "an error of 0.44 eV, against a bar of 0.40 and 0.38 for predicting no change", "work of separation": "an error in a change of 1.04 J/m², against a bar of 0.45 and 0.54 for predicting no change"}}, "known_limit": "Against measurements of liquid metals on crystals with a gap, this method's works of separation did worse than predicting no change. They are those of ideal, clean faces, and can be many times the measured ones, above all on diamond, SiC and nitrides.", "warnings": ["AlInN₂ is a small ordered cell, which stands for a crystal whose mixed atoms are usually disordered. Its gap and band edges may differ from a random one's by a few tenths of an eV.", "Nothing tests how far the two crystals would react in time, or whether this interface could be grown. Other faces, endings or oxygen contents can give very different values."], "substrate": {"formula": "AlInN2", "space_group": "Pmc2_1", "lattice_lengths_A": [3.288, 5.762, 5.368], "face": "(110)", "cells_in_the_ending": 1, "outer_planes_before_relaxing": "AlInN₂, AlInN₂ at 1.0 Å, AlInN₂ at 2.9 Å", "on_the_relaxed_bare_face": "each element's outermost atom lies at a depth of 0.0 Å for N, 0.0 Å for In and 0.3 Å for Al", "hse06_gap_eV": 2.51, "r2scan_rvv10_gap_without_spin_orbit_coupling_eV": 1.75, "spin_orbit_coupling_included": true, "bare_ionisation_energy_eV": 6.1, "bare_electron_affinity_eV": 3.59}, "film": {"formula": "SrGa4", "space_group": "I4/mmm", "lattice_lengths_A": [4.405, 4.405, 10.643], "face": "(103)", "cells_in_the_ending": 1, "outer_planes_before_relaxing": "Ga₂, Sr at 0.7 Å, Ga₂ at 1.2 Å, Ga₂ at 2.9 Å", "on_the_relaxed_bare_face": "each element's outermost atom lies at a depth of 0.0 Å for Ga and 0.7 Å for Sr", "note": "The lattice lengths are the unstrained crystal's, and the bare levels the strained film's.", "bare_work_function_eV": 4.01}, "fit": "2 cells of SrGa₄(103) on 2 of AlInN₂(110), with [3-1-1] along [1-11], in 71.2 Å² and 162 atoms; the film is strained by −0.1% and −4.6% in the plane and +2.5% along its normal", "values": {"electron_barrier_eV": 0.27, "hole_barrier_eV": 2.24, "work_of_separation_J_per_m2": 1.64, "shortest_distance_across_A": 1.97, "interface_dipole_eV": 0.15}, "standard_errors": {}, "definitions": {"electron_barrier_eV": "The substrate's conduction edge less the Fermi level.", "hole_barrier_eV": "The Fermi level less the substrate's valence edge.", "work_of_separation_J_per_m2": "The energy to part the interface into two relaxed slabs, with the film still strained.", "shortest_distance_across_A": "The shortest distance between an atom of the substrate and one of the film.", "interface_dipole_eV": "How far joining raises the film's levels against the substrate's, from where a common vacuum level puts them."}, "search": ["the learned potential PET-MAD, with D3's dispersion, relaxed 32 placings, and has a work of separation of 1.62 J/m² for this one", "AlInN₂ ends, before relaxing and in one cell of its face, in AlInN₂, AlInN₂ at 1.0 Å, AlInN₂ at 2.9 Å", "SrGa₄ ends, before relaxing and in one cell of its face, in Ga₂, Sr at 0.7 Å, Ga₂ at 1.2 Å, Ga₂ at 2.9 Å", "AlInN₂'s indices are on its ordered cell's axes, and its (110) is the (10-10) face of its parent wurtzite"], "other_endings": [], "bonding": "shortest distance across 1.97 Å (Ga–N, the film's atom first); contacts within 1.17 times their covalent radii and 0.7 Å of both atoms' shortest: Ga–N 2.8 per nm² at 1.97–1.98 Å, Ga–Al 1.4 per nm² at 2.55 Å, Sr–N 1.4 per nm² at 2.56 Å, Ga–In 2.8 per nm² at 2.59–2.85 Å, Sr–Al 1.4 per nm² at 3.36 Å", "structure": {"cell_A": [[5.368, 6.634, 0.0], [-5.368, 6.634, 0.0], [0.0, 0.0, 46.08]], "symbols": "N In Al N N Al In N N In Al N N Al In N N In Al N N Al In N N In Al N N Al In N N In Al N N Al In N N In Al N N Al In N N In Al N N Al In N N In Al N N Al In N N In Al N N Al In N N In Al N N Al In N N In Al N N Al In N N In Al N N Al In N N In Al N N Al In N N In Al N N Al In N Ga Ga Sr Ga Ga Ga Ga Sr Ga Ga Ga Ga Sr Ga Ga Ga Ga Sr Ga Ga Ga Ga Sr Ga Ga Ga Ga Sr Ga Ga Ga Ga Sr Ga Ga Ga Ga Sr Ga Ga Ga Ga Sr Ga Ga Ga Ga Sr Ga Ga", "substrate_atoms": 112, "positions_from_the_learned_potential_A": [[-0.54, 11.07, 6.71], [2.78, 4.37, 6.74], [-2.57, 7.62, 7.01], [-0.84, 7.46, 6.7], [1.85, 6.12, 7.44], [-0.04, 6.02, 7.51], [-0.04, 2.57, 7.5], [-3.25, 9.2, 7.67], [4.87, 6.08, 9.43], [2.69, 5.98, 9.5], [-2.67, 9.25, 9.54], [-0.8, 9.11, 9.56], [-3.48, 7.75, 10.33], [-0.0, 1.01, 10.41], [-0.02, 4.24, 10.43], [2.16, 4.17, 10.5], [-0.5, 7.7, 12.27], [-2.68, 7.63, 12.31], [2.7, 4.24, 12.35], [-0.8, 10.74, 12.43], [1.89, 2.76, 13.19], [0.01, 2.63, 13.27], [0.0, 5.87, 13.31], [2.19, 5.8, 13.35], [-0.5, 9.33, 15.12], [-2.68, 9.26, 15.16], [2.7, 5.87, 15.21], [4.57, 5.73, 15.28], [1.89, 4.39, 16.05], [0.01, 4.26, 16.12], [0.0, 0.86, 16.17], [-3.18, 7.43, 16.21], [-0.5, 10.96, 17.98], [2.69, 4.26, 18.02], [-2.67, 7.5, 18.06], [-0.8, 7.36, 18.14], [1.89, 6.02, 18.9], [0.01, 5.89, 18.98], [0.0, 2.49, 19.02], [-3.18, 9.06, 19.06], [-0.52, 12.56, 20.81], [2.68, 5.88, 20.88], [-2.68, 9.12, 20.91], [-0.79, 9.01, 21.01], [-3.49, 7.65, 21.77], [0.0, 0.85, 21.74], [-0.0, 4.19, 21.84], [2.18, 4.05, 21.93], [-0.5, 7.51, 23.63], [-2.69, 7.53, 23.77], [2.65, 4.05, 23.8], [-0.82, 10.63, 23.91], [1.79, 2.62, 24.66], [0.09, 2.44, 24.13], [-0.1, 5.8, 24.94], [2.1, 5.6, 24.74], [-0.54, 4.43, 6.71], [-2.58, 4.37, 6.74], [2.8, 7.62, 7.01], [4.52, 7.46, 6.7], [-3.52, 6.12, 7.44], [-0.04, 12.66, 7.51], [-0.04, 9.2, 7.5], [2.12, 9.2, 7.67], [-0.5, 6.08, 9.43], [-2.68, 5.98, 9.5], [2.7, 9.25, 9.54], [-0.8, 2.47, 9.56], [1.89, 7.75, 10.33], [-0.0, 7.64, 10.41], [-0.02, 10.87, 10.43], [-3.21, 4.17, 10.5], [-0.5, 1.07, 12.27], [2.69, 7.63, 12.31], [-2.67, 4.24, 12.35], [-0.8, 4.1, 12.43], [1.89, 9.4, 13.19], [0.01, 9.26, 13.27], [0.0, 12.5, 13.31], [-3.18, 5.8, 13.35], [-0.5, 2.69, 15.12], [2.69, 9.26, 15.16], [-2.67, 5.87, 15.21], [-0.8, 5.73, 15.28], [-3.48, 4.39, 16.05], [0.01, 10.89, 16.12], [0.0, 7.5, 16.17], [2.19, 7.43, 16.21], [-0.5, 4.32, 17.98], [-2.68, 4.26, 18.02], [2.7, 7.5, 18.06], [4.57, 7.36, 18.14], [-3.48, 6.02, 18.9], [0.01, 12.52, 18.98], [0.0, 9.13, 19.02], [2.19, 9.06, 19.06], [-0.52, 5.96, 20.82], [-2.71, 5.88, 20.88], [2.69, 9.12, 20.92], [-0.79, 2.39, 21.01], [1.9, 7.65, 21.8], [0.02, 7.5, 21.8], [-0.01, 10.78, 21.88], [-3.19, 4.05, 21.92], [-0.59, 0.85, 23.55], [2.63, 7.48, 23.81], [-2.69, 4.15, 23.77], [-0.82, 4.01, 23.91], [1.88, 9.33, 24.66], [0.01, 9.09, 24.52], [0.03, 12.42, 24.78], [-3.18, 5.69, 24.71], [-2.87, 8.98, 39.18], [-2.23, 4.21, 39.38], [-0.13, 11.05, 38.74], [-0.77, 7.92, 38.25], [-2.86, 6.4, 37.88], [-2.69, 3.81, 36.65], [0.55, 8.94, 36.31], [-2.81, 9.08, 35.76], [-3.44, 5.91, 35.33], [-0.16, 11.08, 35.06], [-0.09, 8.4, 33.75], [-2.18, 6.92, 33.45], [-2.83, 3.76, 32.99], [-0.79, 10.54, 32.53], [-2.88, 9.06, 32.22], [-2.82, 6.36, 30.92], [0.47, 11.5, 30.65], [-0.21, 8.33, 30.24], [-3.48, 8.56, 29.74], [-2.94, 3.74, 29.3], [-0.01, 10.82, 28.15], [-2.34, 9.63, 27.77], [-2.95, 6.3, 27.15], [1.82, 9.42, 26.6], [-0.47, 8.4, 26.94], [-0.19, 5.67, 39.18], [0.45, 0.89, 39.38], [2.56, 7.73, 38.74], [1.92, 4.61, 38.25], [-0.17, 3.08, 37.88], [-0.0, 0.49, 36.65], [3.23, 5.63, 36.31], [-0.12, 5.77, 35.76], [-0.76, 2.59, 35.33], [2.53, 7.77, 35.06], [2.59, 5.08, 33.75], [0.5, 3.61, 33.45], [-0.14, 0.44, 32.99], [1.89, 7.22, 32.53], [-0.2, 5.74, 32.22], [-0.15, 3.04, 30.93], [3.06, 8.24, 30.56], [2.51, 5.07, 30.14], [-0.87, 5.16, 29.71], [-0.19, 0.43, 29.57], [2.5, 7.56, 28.09], [0.27, 6.18, 27.76], [-0.13, 3.0, 27.43], [4.64, 6.42, 27.2], [2.43, 5.2, 26.63]], "relaxed_positions_A": [[-0.54, 11.07, 6.71], [2.78, 4.37, 6.74], [-2.57, 7.62, 7.01], [-0.84, 7.46, 6.7], [1.85, 6.12, 7.44], [-0.04, 6.02, 7.51], [-0.04, 2.57, 7.5], [-3.25, 9.2, 7.67], [4.87, 6.08, 9.43], [2.69, 5.98, 9.5], [-2.67, 9.25, 9.54], [-0.8, 9.11, 9.56], [-3.48, 7.75, 10.33], [-0.0, 1.01, 10.41], [-0.02, 4.24, 10.43], [2.16, 4.17, 10.5], [-0.5, 7.7, 12.27], [-2.68, 7.63, 12.31], [2.7, 4.24, 12.35], [-0.8, 10.74, 12.43], [1.89, 2.76, 13.19], [0.01, 2.63, 13.27], [0.0, 5.87, 13.31], [2.19, 5.8, 13.35], [-0.5, 9.33, 15.12], [-2.68, 9.26, 15.16], [2.7, 5.87, 15.21], [4.57, 5.73, 15.28], [1.89, 4.39, 16.05], [0.01, 4.26, 16.12], [0.0, 0.86, 16.17], [-3.18, 7.43, 16.21], [-0.5, 10.96, 17.98], [2.69, 4.26, 18.02], [-2.67, 7.5, 18.06], [-0.8, 7.36, 18.14], [1.89, 6.02, 18.9], [0.01, 5.89, 18.98], [0.0, 2.49, 19.02], [-3.18, 9.06, 19.06], [-0.51, 12.56, 20.81], [2.68, 5.89, 20.89], [-2.68, 9.12, 20.92], [-0.79, 9.01, 21.01], [-3.49, 7.66, 21.77], [0.0, 0.85, 21.75], [0.0, 4.19, 21.87], [2.18, 4.05, 21.92], [-0.5, 7.51, 23.64], [-2.68, 7.53, 23.79], [2.65, 4.06, 23.81], [-0.82, 10.64, 23.92], [1.79, 2.62, 24.65], [0.09, 2.43, 24.15], [-0.09, 5.79, 24.96], [2.09, 5.61, 24.73], [-0.54, 4.43, 6.71], [-2.58, 4.37, 6.74], [2.8, 7.62, 7.01], [4.52, 7.46, 6.7], [-3.52, 6.12, 7.44], [-0.04, 12.66, 7.51], [-0.04, 9.2, 7.5], [2.12, 9.2, 7.67], [-0.5, 6.08, 9.43], [-2.68, 5.98, 9.5], [2.7, 9.25, 9.54], [-0.8, 2.47, 9.56], [1.89, 7.75, 10.33], [-0.0, 7.64, 10.41], [-0.02, 10.87, 10.43], [-3.21, 4.17, 10.5], [-0.5, 1.07, 12.27], [2.69, 7.63, 12.31], [-2.67, 4.24, 12.35], [-0.8, 4.1, 12.43], [1.89, 9.4, 13.19], [0.01, 9.26, 13.27], [0.0, 12.5, 13.31], [-3.18, 5.8, 13.35], [-0.5, 2.69, 15.12], [2.69, 9.26, 15.16], [-2.67, 5.87, 15.21], [-0.8, 5.73, 15.28], [-3.48, 4.39, 16.05], [0.01, 10.89, 16.12], [0.0, 7.5, 16.17], [2.19, 7.43, 16.21], [-0.5, 4.32, 17.98], [-2.68, 4.26, 18.02], [2.7, 7.5, 18.06], [4.57, 7.36, 18.14], [-3.48, 6.02, 18.9], [0.01, 12.52, 18.98], [0.0, 9.13, 19.02], [2.19, 9.06, 19.06], [-0.52, 5.96, 20.82], [-2.7, 5.89, 20.89], [2.69, 9.12, 20.93], [-0.79, 2.39, 21.0], [1.9, 7.65, 21.81], [0.02, 7.51, 21.81], [-0.01, 10.78, 21.91], [-3.19, 4.05, 21.92], [-0.59, 0.85, 23.55], [2.64, 7.48, 23.84], [-2.7, 4.15, 23.79], [-0.82, 4.0, 23.92], [1.87, 9.32, 24.67], [-0.0, 9.09, 24.54], [0.03, 12.44, 24.83], [-3.18, 5.68, 24.72], [-2.94, 8.96, 39.21], [-2.3, 4.19, 39.42], [-0.2, 11.03, 38.78], [-0.84, 7.9, 38.28], [-2.93, 6.38, 37.92], [-2.76, 3.78, 36.69], [0.48, 8.92, 36.34], [-2.88, 9.06, 35.8], [-3.51, 5.89, 35.37], [-0.23, 11.06, 35.1], [-0.16, 8.38, 33.79], [-2.25, 6.9, 33.49], [-2.9, 3.74, 33.03], [-0.86, 10.52, 32.57], [-2.95, 9.04, 32.26], [-2.85, 6.35, 30.92], [0.39, 11.5, 30.66], [-0.26, 8.32, 30.26], [-3.49, 8.56, 29.72], [-2.97, 3.75, 29.35], [-0.01, 10.8, 28.14], [-2.41, 9.63, 27.73], [-2.96, 6.3, 27.19], [1.79, 9.42, 26.63], [-0.52, 8.43, 26.95], [-0.26, 5.64, 39.21], [0.38, 0.87, 39.42], [2.49, 7.71, 38.78], [1.85, 4.59, 38.28], [-0.24, 3.06, 37.92], [-0.07, 0.47, 36.69], [3.16, 5.6, 36.34], [-0.19, 5.74, 35.8], [-0.83, 2.57, 35.37], [2.46, 7.75, 35.1], [2.52, 5.06, 33.79], [0.44, 3.59, 33.49], [-0.21, 0.42, 33.03], [1.82, 7.2, 32.57], [-0.27, 5.72, 32.26], [-0.16, 3.02, 30.93], [3.01, 8.25, 30.59], [2.47, 5.06, 30.19], [-0.88, 5.17, 29.71], [-0.2, 0.45, 29.59], [2.52, 7.54, 28.08], [0.26, 6.21, 27.76], [-0.18, 3.01, 27.45], [4.63, 6.42, 27.23], [2.43, 5.23, 26.64]], "largest_force_eV_per_A": 0.058}, "run_times": ["structure search with the learned potential PET-MAD and D3 (162 atoms): 305 s on 16 vCPUs (Intel Xeon).", "r²SCAN+rVV10 potentials and edges of a bulk crystal in our DFT code (8 atoms): 5 s on 16 vCPUs (AMD EPYC).", "HSE06 band edges of a bulk crystal in our DFT code (8 atoms): 9 s on 16 vCPUs (AMD EPYC).", "r²SCAN+rVV10 relaxation of a slab in our DFT code, 3 runs (50 to 162 atoms): 71 to 289 s each on 16 vCPUs (AMD EPYC, Intel Xeon).", "r²SCAN+rVV10 single point of a slab in our DFT code, 3 runs (50 to 162 atoms): 45 to 245 s each on 16 vCPUs (AMD EPYC)."]}